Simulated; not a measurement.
{"property": "nucleation of a metal on a surface: a small cluster, flat against heaped", "metal": "Cu", "atoms": 3, "substrate": "bare RuO₂(110)", "series": ["Cu clusters on bare RuO₂(110), by the number of atoms", "Clusters of 3 atoms on bare RuO₂(110), by the metal", "Clusters of 3 Cu atoms, by the substrate"], "slab": "The slab was cut from the bulk crystal, with 3 trilayers. The lowest is held at the bulk's places. Its cell has 108 atoms. This slab's lowest state is magnetic in r²SCAN+rVV10, and more weakly so in RPBE, which wasn't checked against a measurement.", "method": "Plane-wave PAW DFT, with a dipole correction, a 3×3 k-mesh and 0.15 eV of Gaussian smearing, from which the energies are extrapolated to none. PBEsol (cutoff 510 eV) chose the structures. r²SCAN+rVV10 (570 eV) and RPBE (510 eV) relaxed those again wherever they give a value, with no wider search. All are on r²SCAN+rVV10's lattice. In the DFT code each final energy had a search for lower electronic states with collinear spins, which doesn't try every magnetic order. There is no spin–orbit, zero-point or thermal term, and no vibrations were calculated. The free atom is in each method's lowest state, which needn't be the real atom's.", "search": "The learned potentials PET-MAD-S v1.6.0 and PET-OMat-S v1.0.0 (with D3) and a third one relaxed 370 random, grown and altered starts, and any that split or came within 4.3 Å of its periodic image was dropped. PBEsol at 450 eV on a 2×2 k-mesh shifted off Γ began to relax 12 of their low structures, and went on with 6, of which 2 had the full settings. A potential also chose some of the relaxations' steps, but every structure here ends on DFT's own forces (at most 0.06 eV/Å, or 0.08 in the other relaxed methods). In r²SCAN+rVV10 and RPBE the lone adatom is a lower one, at another site or spin than the one that is printed, from a separate search for its diffusion in the same cell. The clusters had no such search, so that is left out of the agreement on the binding's sign.", "definitions": "A cluster is heaped if an atom sits on top of others, or stands over 1.2 Å above one and clearly further from the slab, so an upright one counts. Any other is called flat, and can be tilted, puckered or even three-dimensional. Either may be a saddle. One under which a bond of the slab has parted counts apart, as reacted. Reactions, alloying and defects weren't searched for. But for their difference, the energies are of the lower of flat and heaped, and a positive binding is a gain.", "known_errors": "This method missed our own marks against measurements. In r²SCAN+rVV10, dimers' binding on metals had a median error of 47% (0.09 eV; always guessing the measured median gives 34%), too strong in 6 of 14, with the right sign in 10 of 11 changes over 0.1 eV. Lone atoms' binding, nearly all on metals, had a median error of 26% (0.53 eV; always guessing the measured median gives 15%), too strong in 21 of 26, with the right sign in 48 of 62 changes over 0.1 eV. Whether the flat cluster of six is the lower gave the observed wetting in 50 of 59 pairs, and wrongly said 'wets' in 9 and 'does not wet' in 0, while guessing that metals alone are wetted gets 50. No nitride, silica or passivated face was among these. A search of twice the effort from another seed, on 25 random pairs of this sort, ended over 0.1 eV lower for 8 of 129 structures and as much higher for 1 (by at most 1.2 eV, or 11% of that one's binding against free atoms). It found 6 forms that the first hadn't, and missed 3. With a denser mesh (and a metal one layer thicker) or a wider sheet, the binding per atom of 12 clusters of four against free atoms moved by at most 0.09 eV (2%). Heaped less flat moved by at most 0.11 eV (10% of its mean size), but for one case whose new search missed the lowest heap, by 2.0 eV.", "doubts": ["Some of these results are doubtful; see the notes after them."], "energies_eV": {"heaped less flat, for the whole cluster (positive if flat is lower)": {"PBEsol": 0.28, "r²SCAN+rVV10": 0.44, "RPBE": -0.16}, "binding per atom, against lone adatoms": {"PBEsol": 0.7, "r²SCAN+rVV10": 0.61, "RPBE": 0.57}, "binding of the last atom, against a lone adatom": {"PBEsol": 0.62, "r²SCAN+rVV10": 0.66, "RPBE": 0.53}, "energy per atom over the bulk metal": {"PBEsol": 0.91, "r²SCAN+rVV10": 0.89, "RPBE": 0.71}, "binding per atom, against free atoms": {"PBEsol": 3.16, "r²SCAN+rVV10": 3.24, "RPBE": 2.33}}, "agreement_on_the_sign": {"heaped less flat, for the whole cluster (positive if flat is lower)": "the methods disagree"}, "structures_in_PBEsol": {"surface_cell_ang": [[11.25, 0.0], [-4.16, 10.45]], "flat": {"shape": "planar", "raised_atoms": 0, "distances_between_neighbours_ang": [2.33, 2.37, 2.93], "each_atom's_nearest_in_the_slab_ang": ["O 1.89", "O 1.92", "O 1.97"], "heights_over_the_clean_slab's_highest_atom_but_H_ang": [0.96, 0.84, 0.91], "largest_move_of_a_slab_atom_but_H_ang": 0.41, "bader_charge_e": 1.09, "atoms'_Hirshfeld_moments_muB": [0.0, 0.0, 0.0], "moment_of_the_cell_muB": 3.6, "work_function_eV": 4.97, "binding_within_the_cluster_lifted_off_and_frozen_eV": 3.92, "binding_of_that_frozen_cluster_to_the_slab_eV": 5.57, "distance_to_its_periodic_image_ang": 8.5, "atoms_from_its_middle_ang": ["Cu 0.35 -1.17 0.06", "Cu -1.57 0.15 -0.06", "Cu 1.23 1.02 0.01"], "nearest_slab_atoms_ang": ["O -0.55 -2.64 -0.72", "O -3.05 -0.82 -0.80", "O 2.65 2.22 -0.65", "O -0.88 -0.30 -2.28", "O 0.46 1.72 -2.17", "Ru 1.09 -0.18 -2.18", "Ru -1.49 1.60 -2.23", "O 1.73 -2.05 -2.09", "Ru -1.92 -1.92 -2.03", "O 3.06 -0.07 -2.06", "Ru 1.60 3.28 -2.00", "O -3.46 1.49 -2.08", "Ru 0.59 -3.63 -1.99"]}, "heaped": {"shape": "planar", "raised_atoms": 1, "distances_between_neighbours_ang": [2.27, 2.27, 2.48], "each_atom's_nearest_in_the_slab_ang": ["O 3.98", "O 1.86", "O 1.86"], "heights_over_the_clean_slab's_highest_atom_but_H_ang": [2.92, 1.02, 1.02], "largest_move_of_a_slab_atom_but_H_ang": 0.33, "bader_charge_e": 0.84, "atoms'_Hirshfeld_moments_muB": [0.0, 0.0, 0.0], "moment_of_the_cell_muB": 3.6, "work_function_eV": 4.52, "binding_within_the_cluster_lifted_off_and_frozen_eV": 4.14, "binding_of_that_frozen_cluster_to_the_slab_eV": 5.07, "distance_to_its_periodic_image_ang": 10.1, "atoms_from_its_middle_ang": ["Cu -0.01 0.01 1.27", "Cu -0.69 -1.03 -0.63", "Cu 0.70 1.02 -0.63"], "nearest_slab_atoms_ang": ["O 1.64 2.41 -1.44", "O -1.63 -2.42 -1.44", "Ru 0.01 0.00 -2.88", "O -0.62 1.87 -2.84", "O -1.97 -0.11 -2.84", "O 0.64 -1.88 -2.84", "O 1.99 0.10 -2.84", "Ru -3.01 -1.75 -2.74", "Ru 0.51 3.45 -2.74", "Ru -0.50 -3.46 -2.74", "Ru 3.03 1.74 -2.74"]}}, "lone_adatom": {"binding_against_the_free_atom_eV": {"PBEsol": 2.47, "r²SCAN+rVV10": 2.63, "RPBE": 1.76}, "in_PBEsol": {"each_atom's_nearest_in_the_slab_ang": ["O 1.84"], "heights_over_the_clean_slab's_highest_atom_but_H_ang": [0.92], "largest_move_of_a_slab_atom_but_H_ang": 0.25, "bader_charge_e": 0.5, "atoms'_Hirshfeld_moments_muB": [0.0], "moment_of_the_cell_muB": 4.5, "work_function_eV": 4.99}}, "free_atom's_unpaired_electrons": {"PBEsol": 1.0, "r²SCAN+rVV10": 1.0, "RPBE": 1.0}, "bulk_metal_cohesive_energy_eV": {"PBEsol": 4.08, "r²SCAN+rVV10": 4.14, "RPBE": 3.04}, "clean_slab_in_PBEsol": {"work_function_eV": 5.39}, "other_runs": "Those of the lone adatom, the clean slab and the other references are in this pair's record of two atoms, and each smaller cluster's in its own.", "notes_on_the_results": {"doubts": ["The clean slab is magnetic in PBEsol, r²SCAN+rVV10 and RPBE, which may be an artefact, and the energies there include whatever of that magnetism the metal quenches."]}, "run_times": ["relaxations with a learned potential, and not DFT, 4 runs (111 atoms): 1 to 23 s each on one shared H100.", "search for a cluster's structures on the learned potential PET-MAD-S v1.6.0 (111 atoms): 642 s on 8 vCPUs (Intel Xeon).", "search for a cluster's structures on the learned potential PET-OMat-S v1.0.0 (111 atoms): 560 s on 8 vCPUs (AMD EPYC).", "PBEsol points of a first look at a cluster, in the DFT code, 7 runs (111 atoms): 96 to 289 s each on 16 vCPUs (AMD EPYC, Intel Xeon).", "PBEsol points of a first look at a cluster (first steps chosen on PET-MAD-S v1.6.0, corrected to them), in the DFT code, 2 runs (111 atoms): 136 to 292 s each on 16 vCPUs (AMD EPYC, Intel Xeon).", "PBEsol points of a first look at a cluster (first steps chosen on PET-OMat-S v1.0.0, corrected to them), in the DFT code, 3 runs (111 atoms): 173 to 245 s each on 16 vCPUs (AMD EPYC, Intel Xeon).", "PBEsol points that relax a cluster (first steps chosen on PET-OMat-S v1.0.0, corrected to them), in the DFT code (111 atoms): 161 s on 16 vCPUs (AMD EPYC).", "PBEsol points that relax a cluster (first steps chosen on PET-MAD-S v1.6.0, corrected to them), in the DFT code (111 atoms): 102 s on 16 vCPUs (Intel Xeon).", "PBEsol points that relax a cluster, in the DFT code, 2 runs (111 atoms): 247 to 590 s each on 16 vCPUs (AMD EPYC, Intel Xeon).", "PBEsol points that relax a cluster, with the search for lower states (first steps chosen on PET-OMat-S v1.0.0, corrected to them), in the DFT code, 2 runs (111 atoms): 784 to 1,142 s each on 32 vCPUs (Intel Xeon).", "r²SCAN+rVV10 points that relax a cluster, with the search for lower states (first steps chosen on PET-OMat-S v1.0.0, corrected to them), in the DFT code, 2 runs (111 atoms): 845 to 1,355 s each on 32 vCPUs (AMD EPYC, Intel Xeon).", "RPBE points that relax a cluster, with the search for lower states (first steps chosen on PET-OMat-S v1.0.0, corrected to them), in the DFT code, 2 runs (111 atoms): 557 to 1,090 s each on 32 vCPUs (AMD EPYC, Intel Xeon).", "PBEsol single points of a cluster lifted off its slab, with the search for lower states, in the DFT code, 2 runs (3 atoms): 22 to 33 s each on 8 vCPUs (Intel Xeon)."]}